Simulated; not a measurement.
{"formula": "LaAg2Sn2", "space_group": "P4/nmm", "property": "plasma frequency and Fermi velocity", "method": {"name": "r²SCAN", "program": "The DFT code and BoltzTraP2 26.3.1", "known_error": "In our tests on 28 metals, its plasma frequencies missed the measured ones by 13% in the median and were mostly too high, most of all in the magnets Fe and FeSn, at 1.7 and 2.6 times the measured."}, "notes": ["BoltzTraP2 interpolated the bands from 3696 irreducible k-points. The sums over the Fermi surface are at 300 K, without spin–orbit coupling. The plasma frequency is Drude's, unscreened. All electrons are taken to have one mean free path λ, which isn't calculated. Correlations that make electrons heavier are left out."], "caution": "The crystal's structure or ground state is in some doubt; see the notes after the results.", "structure": {"origin_choice": 2, "cell": {"a": 4.59, "c": 11.695}, "sites": [["La", "2c", 0.25, 0.25, 0.2408], ["Ag", "2a", 0.75, 0.25, 0], ["Ag", "2c", 0.25, 0.25, 0.6395], ["Sn", "2b", 0.75, 0.25, 0.5], ["Sn", "2c", 0.25, 0.25, 0.8665]], "relaxed_in": "r²SCAN", "starting_structure": "a guess, made by putting other elements into another crystal's structure, and relaxing or resizing it with learned potentials"}, "values": {"plasma_frequency_eV": 3.81, "rms_fermi_velocity_1e5_m_per_s": 5.31, "resistivity_times_mean_free_path_1e-16_ohm_m2": 19.4, "lowest_plasma_frequency_eV": 3.05, "highest_plasma_frequency_eV": 4.14, "resistivity_times_mean_free_path_along_best_axis_1e-16_ohm_m2": 16.9, "resistivity_times_mean_free_path_along_worst_axis_1e-16_ohm_m2": 27.5}, "ground_state": {"method": "r²SCAN", "program": "dft", "energy_above_hull_meV_per_atom": 26, "magnetic_order": "none"}, "notes_on_the_results": {"notes": ["The plasma frequency is 4.14 eV in the ab plane and 3.05 along c, with a root mean square of 3.81. On their own k-mesh, these sums have 0.48 states per eV and atom at the Fermi level.", "The resistivity times λ is 16.9 × 10⁻¹⁶ Ω m² in the ab plane and 27.5 along c, with a harmonic mean of 19.4.", "The remaining notes are on the crystal's structure and ground state.", "Another structure of this formula, one built by analogy with a form of LaAg₂Ge₂, in space group I4/mmm, lies 26 meV per atom below the crystal."]}, "run_times": {"this_property": ["r²SCAN single point with band energies (10 atoms, 196 k-points, bands at 40 k-points): 15 s on 4 vCPUs (Intel Xeon).", "r²SCAN single point with band energies, 13 runs (10 atoms, 196 k-points): from 10 s (bands at 92 k-points) to 49 s (bands at 1,232 k-points) on 16 vCPUs (Intel Xeon), summing to 6.3 min.", "BoltzTraP2, band interpolation and Boltzmann transport, 5 runs (10 atoms): from 3 s (4 bands, 40 irreducible k-points) to 13 s (5 bands, 1,350 irreducible k-points) on 4 vCPUs (AMD EPYC), summing to 28 s.", "BoltzTraP2, band interpolation and Boltzmann transport (10 atoms, 5 bands, 3,696 irreducible k-points): 66 s on 32 vCPUs (Intel Xeon).", "Together these used 2.3 vCPU-hours."]}}